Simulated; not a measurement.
{"property": "segregation of a dopant, solute or vacancy to a planar fault", "host": "Al3Sc", "host_structure": "L1₂", "fault": "antiphase boundary on (1 1 1), with a shift of 1/2[1 -1 0]", "guest": "Sc on a site of Al", "series": ["Guests on sites of Al at the antiphase boundary on (1 1 1), with a shift of 1/2[1 -1 0] in L1₂ Al3Sc"], "definition": "A segregation energy is that of the cell with the guest at a site, less that with it at the reference, 10.6 Å from the fault's middle. A negative one means that the fault binds the guest.", "method": "r²SCAN in VASP 6.6.1, with plane waves and PAW, in a fixed periodic cell of 120 sites, in which the faults lie 24 Å apart and the guest 10.0 Å from its images. The learned potential PET-MAD, which knows no charge, relaxed 15 starts, with the guest or its neighbours pushed off each site. r²SCAN relaxed every atom, from each ideal site, with no shake to break a start's symmetry. It took the PAW files Al and Sc_sv, and our own optimiser moved the atoms. Any Bader charges are critic2's, on VASP's grid, and any moments are within the PAW spheres. The plane waves had a cutoff of 350 eV, with Gaussian smearing of 0.2 eV, and energies are taken to zero width. It was relaxed on 3×3×1 k-points, and its energy is on 7×7×2. Each final structure was run with and without spin, on the coarser mesh, and the lower state kept. PBEsol and RPBE repeated the main sites as single points on r²SCAN's structures, at 350 and 350 eV. The structures were scaled by 0.997 for PBEsol and 1.012 for RPBE, which brings the pure host to that functional's own volume. There is no spin–orbit coupling, and no vibration or temperature. Neighbours are listed out to 3.52 Å, or to 1.22 times the nearest one's distance if that is more. The clean fault's and the perfect crystal's values are from smaller cells, with their own meshes and cutoffs.", "known_errors": "These segregation energies haven't been checked against measurements. Wider or longer cells, or denser k-meshes, moved the energies of ten substitutional solutes in nonmagnetic elemental metals by 0.005 eV (5%) on average, and at most by 0.02. Larger cells weren't tried in compounds. A search with three times the starts and no symmetry changed one of 13 cases drawn at random, none of them an interstitial, by over 0.01 eV. That was Ni in TiN, by 0.06, which can leave its site in several directions. A metal's expansion is an estimate, corrected by the finer mesh's stress and a guessed stiffness, and can differ by 0.05 Å from its relaxed structure's. Any checks and tests that are quoted were made in another program, our DFT code, on like cells. On six nonmagnetic solutes in metals, the two programs' segregation energies differed on average by 0.005 eV (6%) in r²SCAN, and 0.006 (9%) in PBEsol and RPBE.", "segregation_energy_on_the_site_nearest_the_fault's_middle_eV": {"r2SCAN": -0.26, "PBEsol": -0.242, "RPBE": -0.236}, "agreement": "The methods agree on the sign. They span 0.024, or 10% of their mean size.", "lowest_site_near_the_fault": {"height_ang": -1.1, "segregation_energy_eV": {"r2SCAN": -1.38, "PBEsol": -1.279, "RPBE": -1.207}}, "sites": [{"height_ang": -1.05, "segregation_energy_eV": {"r2SCAN": -0.26, "PBEsol": -0.242, "RPBE": -0.236}, "r2SCAN": {"without_the_guest": {"neighbours_ang": "1 Al at 2.795, 2 Al at 2.882, 1 Sc at 2.892, 2 Al at 2.897, 1 Sc at 2.900, 1 Al at 2.917, 1 Al at 2.965, 1 Sc at 2.984, 1 Al at 2.989, 1 Sc at 3.034"}, "neighbours_ang": "1 Al at 2.851, 1 Al at 2.906, 2 Al at 2.933, 1 Sc at 2.942, 1 Al at 2.946, 1 Al at 2.960, 1 Sc at 2.961, 1 Al at 2.997, 1 Al at 3.021, 1 Sc at 3.053, 1 Sc at 3.058", "move_off_the_site_ang": 0.03, "bader_charge_e": 1.2, "segregation_on_the_coarser_mesh_eV": -0.275}}, {"height_ang": -1.1, "segregation_energy_eV": {"r2SCAN": -1.38, "PBEsol": -1.279, "RPBE": -1.207}, "r2SCAN": {"without_the_guest": {"neighbours_ang": "1 Al at 2.862, 2 Al at 2.881, 2 Sc at 2.893, 2 Al at 2.898, 2 Al at 2.917, 1 Sc at 2.929, 2 Al at 2.946"}, "neighbours_ang": "3 Al at 2.821, 2 Al at 2.919, 2 Al at 2.928, 2 Sc at 2.992, 2 Al at 3.088, 1 Sc at 3.128", "move_off_the_site_ang": 0.21, "bader_charge_e": 1.2, "segregation_on_the_coarser_mesh_eV": -1.427}}, {"height_ang": -3.53, "segregation_energy_eV": {"r2SCAN": -0.043}, "r2SCAN": {"without_the_guest": {"neighbours_ang": "1 Sc at 2.831, 1 Al at 2.870, 1 Al at 2.880, 3 Sc at 2.888, 2 Al at 2.897, 1 Al at 2.904, 1 Al at 2.909, 1 Al at 2.946, 1 Al at 2.965"}, "neighbours_ang": "1 Al at 2.854, 1 Al at 2.870, 2 Al at 2.907, 1 Sc at 2.907, 1 Sc at 2.947, 1 Sc at 2.983, 1 Al at 2.984, 2 Al at 3.003, 1 Sc at 3.017, 1 Al at 3.027", "move_off_the_site_ang": 0.18, "bader_charge_e": 1.2, "segregation_on_the_coarser_mesh_eV": -0.037}}, {"height_ang": -10.62, "role": "the reference", "stands_at_eV": 0.0, "r2SCAN": {"without_the_guest": {"neighbours_ang": "1 Sc at 2.883, 5 Al at 2.890, 3 Sc at 2.890, 3 Al at 2.895"}, "neighbours_ang": "3 Al at 2.906, 2 Al at 2.912, 3 Al at 2.918, 2 Sc at 2.963, 1 Sc at 2.973, 1 Sc at 2.980", "move_off_the_site_ang": 0.01, "bader_charge_e": 1.2, "moment_muB": 0.14}}, {"height_ang": -10.62, "segregation_energy_eV": {"r2SCAN": -0.006}, "r2SCAN": {"without_the_guest": {"neighbours_ang": "1 Sc at 2.883, 4 Al at 2.889, 3 Sc at 2.889, 4 Al at 2.894"}, "neighbours_ang": "4 Al at 2.908, 4 Al at 2.917, 2 Sc at 2.963, 1 Sc at 2.971, 1 Sc at 2.981", "move_off_the_site_ang": 0.0, "bader_charge_e": 1.2, "moment_muB": 0.14, "segregation_on_the_coarser_mesh_eV": -0.013}}], "relaxation_volume_at_the_reference_from_the_cell's_pressure_r2SCAN_ang3": 11.3, "clean_fault_r2SCAN": {"energy_mJ_per_m2": 604, "expansion_along_the_normal_ang": 0.19, "volume_for_each_site_ang3": 17.21}, "perfect_crystal_r2SCAN": {"space_group": "Pm-3m (221)", "unstrained_cell_to_which_the_indices_refer": {"a_ang": 4.086, "b_ang": 4.086, "c_ang": 4.086, "alpha": 90.0, "beta": 90.0, "gamma": 90.0}, "bulk_modulus_at_fixed_shape_and_sites_GPa": 94}, "structures_r2SCAN": {"about": "The atoms are those nearest the guest, in Å from it, with z along the fault's normal.", "cell_ang": [[8.668, -5.004, 0.0], [0.0, 10.009, 0.0], [-1.323, -0.764, 23.809]], "at_a_height_of_-1.05_ang": ["Sc 0.000 0.000 0.000", "Al -1.396 -0.810 2.350", "Al -1.415 2.539 -0.024", "Al -2.930 -0.058 -0.081", "Al 2.934 -0.007 -0.062", "Sc 1.483 2.530 -0.229", "Al 1.545 -0.812 2.373", "Al 1.475 -2.566 -0.009", "Sc -1.456 -2.569 -0.212", "Al 1.434 0.799 -2.507", "Al 0.001 -1.693 -2.502", "Sc -1.486 0.819 -2.538", "Sc 0.075 1.722 2.526", "Al -2.790 1.689 2.270", "Al 0.085 -3.287 2.285", "Al 2.942 1.682 2.279", "Al -0.020 3.302 -2.506", "Al 2.867 -1.695 -2.503", "Al -2.899 -1.698 -2.503", "Al -4.250 -0.823 2.362", "Al 0.004 4.985 -0.079", "Sc -4.317 2.484 -0.234", "Al -1.369 4.222 2.322", "Sc -2.828 -3.322 2.494", "Al -1.350 0.847 4.790", "Al 2.896 3.302 -2.519", "Al -2.887 3.320 -2.513", "Sc 4.341 0.805 -2.505", "Sc 0.101 -1.656 4.798", "Al 1.551 0.848 4.777"], "at_the_reference": ["Sc 0.000 0.000 0.000", "Al -1.442 2.520 -0.014", "Al -2.906 -0.012 -0.013", "Al 1.448 -2.522 0.011", "Al 2.910 0.006 0.011", "Al 0.021 1.672 2.385", "Al -1.442 -0.856 2.388", "Al 1.450 0.846 -2.386", "Al -0.009 -1.679 -2.386", "Sc 1.485 2.564 -0.003", "Sc -1.476 -2.570 -0.005", "Sc 1.490 -0.863 2.423", "Sc -1.482 0.855 -2.439", "Al -2.874 1.657 2.365", "Al 2.878 -1.661 -2.365", "Al 0.005 3.323 -2.372", "Al -2.875 -1.667 -2.372", "Al 2.878 1.662 2.374", "Al -0.001 -3.329 2.372", "Sc -4.330 2.500 -0.004", "Al 0.004 5.002 -0.002", "Sc -1.440 4.178 2.361", "Sc -4.342 -0.847 2.362", "Al -2.888 -3.341 2.381", "Al -2.896 3.345 -2.376", "Al 2.900 3.336 -2.384", "Sc 1.448 -4.186 -2.375", "Sc 4.349 0.840 -2.377", "Sc 1.457 -0.838 -4.739", "Al 2.907 -3.349 2.372"]}, "run_times": ["r²SCAN relaxation of the perfect crystal, in VASP (4 atoms): 449 s on 16 vCPUs (AMD EPYC).", "a search of a boundary's structures on the learned potential PET-MAD (40 atoms): 44 s on 16 vCPUs (AMD EPYC).", "r²SCAN relaxation of a fault, with single points of it and of the perfect crystal, in VASP (40 atoms): 6,712 s on 32 vCPUs (AMD EPYC).", "a search of a guest's sites and forms on the learned potential PET-MAD (120 atoms): 70 s on 16 vCPUs (AMD EPYC).", "r²SCAN runs of the wide cell without a guest, in VASP, 2 runs (120 atoms): 5,240 to 8,049 s each on 32 vCPUs (AMD EPYC).", "r²SCAN relaxation and single point of a guest at one site, in VASP, 5 runs (120 atoms): 6,357 to 15,043 s each on 32 vCPUs (AMD EPYC).", "PBEsol search for the perfect crystal's volume, in VASP (4 atoms): 79 s on 16 vCPUs (AMD EPYC).", "PBEsol single points on r²SCAN's structures, in VASP, 3 runs (120 atoms): 3,990 to 8,272 s each on 32 vCPUs (AMD EPYC).", "RPBE search for the perfect crystal's volume, in VASP (4 atoms): 104 s on 16 vCPUs (AMD EPYC).", "RPBE single points on r²SCAN's structures, in VASP, 3 runs (120 atoms): 2,874 to 6,449 s each on 32 vCPUs (AMD EPYC)."]}